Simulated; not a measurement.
{"property": "migration barrier, by several methods", "host": "GaAs", "host_structure": "zinc-blende", "defect": "interstitial Co", "charge": 1, "unpaired_electrons": 2, "definition": "The highest point of the lowest path that was found on which the guest can travel without end in at least one direction, counted from the defect's lowest form (a form is a relaxed local minimum), at a fixed charge and spin. As for diffusion in equilibrium, the path needn't pass through that form, though a guest that starts there has to get out of it first. The guest may take a host atom's site while that atom stays beside it (within 3.3 Å for the lowest form, unless the path has a lower one, and about 4.7 Å on the way, or 0.3 Å more in the larger cell). It leaves out the energy to form the defect, and any trapping at others. That path is r²SCAN's, for travel in all three dimensions. A rough first look in r²SCAN tried the charges +2, +1 and 0, and set aside +2, for which it had no lowest form that held its carriers. This one was taken as the lowest of the rest over part of the gap. It needn't be the stable one at a given Fermi level.", "in_every_method": "The structures are r²SCAN's, in fixed supercells on the host's r²SCAN lattice, and the other methods' values are at those. A method shares the doubts of those that it builds on. There is no zero-point, thermal or spin–orbit term, and the two functionals have no added dispersion term. The number of unpaired electrons is held. A charged cell has a uniform background, and no correction, which would nearly cancel in a barrier.", "check_against_measurements": "The measured barriers were of guests and vacancies, mostly in silicon, all under 2.1 eV, and none of a halogen. RPA+ and CCSD(T) came no nearer than r²SCAN. The search can miss a lower form or path, which no later method would mend, and a measured barrier can include trapping or be along a harder direction.", "methods": [{"method": "r²SCAN", "program": "dft", "how": "Plane-wave PAW DFT, on the host's r²SCAN lattice, with the supercell fixed and all atoms free. Forms were relaxed from many starts and joined by climbing-image elastic bands, in r²SCAN at 420 eV, in 64 sites with 2×2×2 k-points. The search then went on from its low forms and hops in 216 sites with one mean-value k-point. In all it took 66 relaxations and 28 bands in r²SCAN. r²SCAN's barrier is from single points on the deciding structures, at 520 eV with 2×2×2 k-points. Those runs were made earlier, and aren't among the times below.", "known_error": "It missed 20 measured barriers in covalent semiconductors by 0.11 eV on average (at worst 0.75 too low).", "doubts": ["Some of these results are doubtful; see the notes after them."], "barrier_eV": 0.54, "notes_on_the_results": {"doubts": ["The search reached its limit of time before it had tried every likely hop, so a lower path is likelier than usual."]}}, {"method": "HSE06", "program": "dft", "how": "r²SCAN's value, plus the change from r²SCAN to HSE06 in self-consistent single points, in 64 sites at 520 eV with 2×2×2 k-points.", "known_error": "It missed 20 measured barriers in covalent semiconductors by 0.14 eV on average (at worst 0.76 too low).", "barrier_eV": 0.61}, {"method": "RPA+ on r²SCAN's orbitals", "program": "dft", "how": "r²SCAN's value, plus the change from r²SCAN to exact exchange with random-phase correlation and a local short-range correction, evaluated once on r²SCAN's orbitals. That is for the whole cell of 64 sites at 500 eV, without the cores' correlation, at the one k-point (½, ½, 0).", "known_error": "It missed 19 measured barriers in covalent semiconductors by 0.11 eV on average (at worst 0.78 too low). Another k-point moved its change by up to 0.24 eV in a test with a small gap, and by 0.03 or less in four others.", "barrier_eV": 0.55, "each_run_with_its_scf": ["59.8 minutes on 60 vCPUs, with 34 GiB", "43.8 minutes on 60 vCPUs, with 34 GiB"]}, {"method": "RPA+ on HSE06's orbitals", "program": "dft", "how": "HSE06's value, plus the change from HSE06 to exact exchange with random-phase correlation and a local short-range correction, evaluated once on HSE06's orbitals. That is for the whole cell of 64 sites at 500 eV, without the cores' correlation, at the one k-point (½, ½, 0).", "known_error": "It missed 20 measured barriers in covalent semiconductors by 0.11 eV on average (at worst 0.77 too low). Other k-points moved its change by up to 0.05 eV in five hops in Si and Ge.", "barrier_eV": 0.58, "each_run_with_its_scf": ["67.2 minutes on 60 vCPUs, with 48 GiB", "83.7 minutes on 60 vCPUs, with 48 GiB"]}, {"method": "CCSD(T) embedded in RPA+", "program": "dft", "how": "The value in RPA+ on HSE06's orbitals, plus the change when coupled cluster with singles, doubles and perturbative triples replaces it for a region around the defect, in the same cell and at the same k-point. It keeps about 8 to 11 virtual natural orbitals for each occupied one, with an MP2 correction for more. The rest of the crystal stays in RPA+.", "known_error": "It missed 20 measured barriers in covalent semiconductors by 0.11 eV on average (at worst 0.73 too low). A larger region or more virtual orbitals moved it by up to 0.03 eV in five simple closed-shell hops.", "why_null": "It wasn't run, since a region of whole shells, with all the nearest neighbours of the atoms that change, would have over about 33 occupied orbitals, the limit that was set for these machines' memory.", "barrier_eV": null}], "structures": {"about": "r²SCAN's places in the smaller cell, in Å, of the atoms near the change, at the minimum and then at the saddle, where like atoms are paired by nearness. The saddle needn't lie beside the minimum, so the arrows needn't show a single hop, and an atom's periodic image may be nearer to the guest than the place that is shown.", "unit_cell_ang": [[5.667, 0.0, 0.0], [0.0, 5.667, 0.0], [0.0, 0.0, 5.667]], "supercell_ang": [[0.0, -11.334, 0.0], [-11.334, 0.0, 0.0], [0.0, 0.0, -11.334]], "atoms": ["Co 0.00 0.00 0.00 → -0.55 -0.54 0.37", "Ga -1.47 -1.47 -1.47 → -1.47 -1.48 -1.57", "As -2.83 0.00 0.00 → -2.89 0.05 0.03", "As 0.00 -2.83 0.00 → 0.05 -2.90 0.03", "Ga 1.48 -1.47 1.47 → 1.56 -1.50 1.45", "Ga -1.47 1.48 1.47 → -1.50 1.57 1.46", "Ga 1.47 1.47 -1.47 → 1.41 1.41 -1.39", "As 0.00 0.00 2.83 → -0.01 0.00 2.80", "As 0.00 0.00 -2.83 → 0.01 0.01 -2.85", "As 0.00 2.84 0.00 → -0.01 2.87 0.00", "As 2.84 0.00 0.00 → 2.86 -0.01 0.00"]}, "run_times": ["r²SCAN single point, in the DFT code, 2 runs (65 atoms): 59 to 92 s each on 16 vCPUs (AMD EPYC).", "HSE06 single point, in the DFT code, 2 runs (65 atoms): 354 to 517 s each on 16 vCPUs (AMD EPYC).", "HSE06 single point, in the DFT code (65 atoms): 485 s on 60 vCPUs (Intel Xeon).", "RPA+ single point on r²SCAN's orbitals, in the DFT code, 2 runs (65 atoms): 2,629 to 3,588 s each on 60 vCPUs (Intel Xeon).", "RPA+ single point on HSE06's orbitals, in the DFT code, 2 runs (65 atoms): 4,034 to 5,022 s each on 60 vCPUs (Intel Xeon)."]}